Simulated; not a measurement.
{"series": "Ta at the Σ5 (001) twist boundary of fcc metals", "what_changes": "the host", "about": "These values are gathered from the members' own records, and the series may have further members that aren't given here. A pair of members is compared in the methods that have both. The methods disagree on it if two put it in opposite orders, each by more than any stated margin, and it's otherwise too close to tell if one is within that margin. Signs are counted likewise. A percentage is null where the mean size is within the margin. Agreement between methods doesn't show that they're right.", "quantities": [{"quantity": "segregation energy, in eV: the guest's lowest form at the boundary less its lowest in the bulk, so negative where it's bound", "methods_and_checks": ["r²SCAN relaxations, from a learned potential's search, with the other methods as single points on those structures, scaled to their own lattices. They're at 0 K, with one guest in a small periodic cell. In our tests on 14 cases in metals, twice the area moved the lowest segregation energy by 0.04 eV on average (6% of the mean size, and at most 0.20 eV), and the change in the work of separation by 0.05 eV on average (5% of the mean size, and at most 0.39 eV). Harder searches on other potentials found a form over 0.05 eV lower, in the bulk or at the boundary, in none of 40 random cases, and on the faces in 1 of 40. This sort missed its lab check, of segregation energies in metals. Differences between guests' enthalpies in one metal were off by 0.43 eV, or 139% of their measured size. The median of three of our higher-energy boundaries stood for a polycrystal. Ours is the lowest site's energy at 0 K, while a measurement is made hot, and averages over many sites."], "members": [{"member": "Cu", "r²SCAN": -0.49, "PBEsol": -0.49, "RPBE": -0.35}, {"member": "Rh", "r²SCAN": -0.19, "PBEsol": -0.19, "RPBE": -0.17}, {"member": "Ir", "r²SCAN": -0.24, "PBEsol": -0.25, "RPBE": -0.23}], "agreement": {"margin": 0.05, "all methods": {"on_each_member's_sign": {"agree": 3, "disagree": 0}, "on_each_pair's_order": {"agree": 2, "disagree": 0, "too_close_to_tell": 1}}, "PBEsol against r²SCAN": {"on_each_member's_sign": {"agree": 3, "disagree": 0}, "on_each_pair's_order": {"agree": 2, "disagree": 0, "too_close_to_tell": 1}, "mean_difference": -0.00333, "mean_absolute_difference_as_percent_of_the_mean_size": 1.1, "mean_absolute_difference_in_changes_between_members_as_percent_of_their_mean_size": 3.3}, "RPBE against r²SCAN": {"on_each_member's_sign": {"agree": 3, "disagree": 0}, "on_each_pair's_order": {"agree": 2, "disagree": 0, "too_close_to_tell": 1}, "mean_difference": 0.0567, "mean_absolute_difference_as_percent_of_the_mean_size": 18.5, "mean_absolute_difference_in_changes_between_members_as_percent_of_their_mean_size": 43.3}}}, {"quantity": "change in the ideal work of separation, in eV for each guest, when the boundary is parted into two free faces, with the guest in its lowest form on or just under either face", "methods_and_checks": ["r²SCAN relaxations, from a learned potential's search, with the other methods as single points on those structures, scaled to their own lattices. They're at 0 K, with one guest in a small periodic cell. In our tests on 14 cases in metals, twice the area moved the lowest segregation energy by 0.04 eV on average (6% of the mean size, and at most 0.20 eV), and the change in the work of separation by 0.05 eV on average (5% of the mean size, and at most 0.39 eV). Harder searches on other potentials found a form over 0.05 eV lower, in the bulk or at the boundary, in none of 40 random cases, and on the faces in 1 of 40. This sort passed its lab check, of the sign of a guest's effect on cohesion in metals. Most of those measurements are loose, and the size of the change is unchecked."], "members": [{"member": "Cu", "r²SCAN": 0.32, "PBEsol": 0.33, "RPBE": 0.2}, {"member": "Rh", "r²SCAN": -0.24, "PBEsol": -0.2, "RPBE": -0.21}, {"member": "Ir", "r²SCAN": -0.14, "PBEsol": -0.11, "RPBE": -0.13}], "agreement": {"margin": 0.05, "all methods": {"on_each_member's_sign": {"agree": 3, "disagree": 0}, "on_each_pair's_order": {"agree": 3, "disagree": 0}}, "PBEsol against r²SCAN": {"on_each_member's_sign": {"agree": 3, "disagree": 0}, "on_each_pair's_order": {"agree": 3, "disagree": 0}, "mean_difference": 0.0267, "mean_absolute_difference_as_percent_of_the_mean_size": 11.4, "mean_absolute_difference_in_changes_between_members_as_percent_of_their_mean_size": 5.4}, "RPBE against r²SCAN": {"on_each_member's_sign": {"agree": 3, "disagree": 0}, "on_each_pair's_order": {"agree": 3, "disagree": 0}, "mean_difference": -0.0267, "mean_absolute_difference_as_percent_of_the_mean_size": 22.9, "mean_absolute_difference_in_changes_between_members_as_percent_of_their_mean_size": 26.8}}}]}